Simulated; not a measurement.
{"material": "F-43m AlAs(110) on P31c Si₃N₄(10-10)", "family": "junctions of semiconductors and insulators", "design": {"substrate": "Si3N4 P31c", "film": "AlAs", "fit": 1}, "method": "One abrupt interface between two stoichiometric slabs in vacuum, at 0 K, with the film strained to the substrate. Indices are on the axes of each space group's standard setting. Each crystal was relaxed beforehand in r²SCAN+rVV10 in VASP. The learned potential PET-MAD ranked its faces and endings, and with D3 chose the arrangement, and but for magnetic metals and some other magnets set the film's thinning and inner displacements and each slab's far face, which DFT holds as they are. r²SCAN+rVV10 in our DFT code (PAW, 480 eV, dipole correction) relaxed up to 6 Å on each side of the interface, and the same atoms of each slab alone, for up to three pairs of endings. The values are those of the pair with the highest work of separation less the cost of its two cuts, which is the potential's less what the bare slabs gain in DFT. Band edges are those of the unstrained bulk crystals in HSE06, plus any spin–orbit shift from r²SCAN in VASP, lined up by the atoms' potentials in each slab's middle, and followed to the interface along any field there.", "check_against_measurements": {"summary": "The valence offsets were compared with published measurements on 103 pairs, whatever face was measured, and the conduction offsets on 40, many of them derived from measured gaps. They were 0.91 and 0.93 eV off (root mean square). Half of the valence offsets were within 0.38 eV, but 19 missed by over 1 eV, and the worst by 3.9 eV. Sorted afterwards, those with a face that is said to be made neutral by a partly filled plane, or with a warning of a field, did no better than predicting no change, and those with a gap of over 6 eV were about 1.2 eV off. The work and the dipole are unchecked. About a fifth of the library was added after this comparison: most of its magnets, ordered alloys and semimetals, every crystal of over 24 atoms, and those with Pr, Nd or a noble gas.", "properties": {"valence offset": {"bar": "missed, with a mean error in a change of 0.92 eV, against a bar of 0.35 and 1.76 for predicting no change", "least_change_taken_as_resolved": "0.95 eV"}, "conduction offset": {"bar": "missed, with a mean error in a change of 0.70 eV, against a bar of 0.35 and 1.42 for predicting no change", "least_change_taken_as_resolved": "0.95 eV"}}}, "known_limit": "Our DFT code often warns that a k-mesh, which is shifted off Γ, lacks the crystal's symmetry. For 107 bulk crystals with that warning, the HSE06 gaps were within 0.1 eV of VASP's. Its effect on the slabs is untested.", "warnings": ["Only those faces of Si₃N₄ that have small cells were tried, so it may have one of lower energy.", "Nothing tests how far the two crystals would react in time, or whether this interface could be grown. Other faces, endings or oxygen contents can give very different values."], "caution": "Some of these results are doubtful; see the notes after them.", "substrate": {"formula": "Si3N4", "space_group": "P31c", "lattice_lengths_A": [7.744, 7.744, 5.614], "face": "(10-10)", "cells_in_the_ending": 1, "outer_planes_before_relaxing": "Si, SiN at 0.7 Å, N₄ at 1.2 Å, Si at 1.7 Å (the cut goes through a plane of Si₂, and leaves it partly filled, with Si)", "on_the_relaxed_bare_face": "each element's outermost atom lies at a depth of 0.0 Å for Si and 0.1 Å for N", "hse06_gap_eV": 6.14, "r2scan_rvv10_gap_without_spin_orbit_coupling_eV": 5.31, "spin_orbit_coupling_included": false, "bare_ionisation_energy_eV": 6.66, "bare_electron_affinity_eV": 0.52}, "film": {"formula": "AlAs", "space_group": "F-43m", "lattice_lengths_A": [5.667, 5.667, 5.667], "face": "(110)", "cells_in_the_ending": 1, "outer_planes_before_relaxing": "AlAs, AlAs at 2.0 Å", "on_the_relaxed_bare_face": "each element's outermost atom lies at a depth of 0.0 Å for As and 0.7 Å for Al", "note": "The lattice lengths are the unstrained crystal's, and the bare levels the strained film's.", "hse06_gap_eV": 1.98, "r2scan_rvv10_gap_without_spin_orbit_coupling_eV": 1.76, "spin_orbit_coupling_included": true, "bare_ionisation_energy_eV": 5.65, "bare_electron_affinity_eV": 3.67}, "fit": "2 cells of AlAs(110) on 1 of Si₃N₄(10-10), with [001] along [0001], in 43.5 Å² and 120 atoms; the film is strained by −0.9% and −3.4% in the plane and +1.1% along its normal", "values": {"valence_offset_eV": 2.61, "conduction_offset_eV": -1.55, "work_of_separation_J_per_m2": 1.68, "shortest_distance_across_A": 1.91, "interface_dipole_eV": 1.6, "alignment": "straddling (type I), with the lower conduction edge in AlAs and the higher valence edge in AlAs"}, "standard_errors": {"work_of_separation_J_per_m2": 0.11, "valence_offset_eV": 0.61, "conduction_offset_eV": 0.61, "interface_dipole_eV": 1.5, "shortest_distance_across_A": 0.06}, "definitions": {"valence_offset_eV": "The film's valence edge less the substrate's.", "conduction_offset_eV": "The film's conduction edge less the substrate's.", "work_of_separation_J_per_m2": "The energy to part the interface into two relaxed slabs, with the film still strained.", "shortest_distance_across_A": "The shortest distance between an atom of the substrate and one of the film.", "interface_dipole_eV": "How far joining raises the film's levels against the substrate's, from where a common vacuum level puts them.", "standard_errors": "Rough allowances for tied endings, a field in a slab, charge in r²SCAN's bands or a semimetal's gap on the k-mesh. They aren't statistical, and leave out the method's own error."}, "search": ["the learned potential PET-MAD, with D3's dispersion, relaxed 32 placings of 2 pairs of endings, and has a work of separation of 1.74 J/m² for this one", "Si₃N₄ ends, before relaxing and in one cell of its face, in Si, SiN at 0.7 Å, N₄ at 1.2 Å, Si at 1.7 Å (the cut goes through a plane of Si₂, and leaves it partly filled, with Si)", "AlAs ends, before relaxing and in one cell of its face, in AlAs, AlAs at 2.0 Å"], "other_endings": ["in the same DFT with Si₃N₄ ending in N₂, Si₂N at 0.5 Å, Si at 1.1 Å, Si at 1.7 Å (the cut goes through a plane of N₄, and leaves it partly filled, with N₂), which ranks 0.02 J/m² behind: valence offset +1.39 eV, conduction offset −2.78 eV, dipole −1.40 eV and work of separation 1.89 J/m², with a bare ionisation energy of 8.44 eV for Si₃N₄ and Al–N nearest across (its joined cell's furthest atom, of As, moved 0.85 Å; less sure, for a rearranged bare slab)", "another pair of endings ties with the first, in this ranking or in the potential's alone, so its values could have come first"], "bonding": "shortest distance across 1.91 Å (Al–N, the film's atom first); contacts within 1.17 times their covalent radii and 0.7 Å of both atoms' shortest: Al–N 4.6 per nm² at 1.91–1.95 Å, As–Si 2.3 per nm² at 2.25 Å", "structure": {"cell_A": [[5.614, 0.0, 0.0], [0.0, 7.744, 0.0], [0.0, 0.0, 50.4]], "symbols": "Si Si N N N N N Si Si Si Si N N N N N N Si Si Si Si N N N N N Si Si Si Si N N N N N Si Si Si Si N N N N N N Si Si Si Si N N N N N Si Si Si Si N N N N N Si Si Si Si N N N N N N Si Si Si Si N N N N N Si Si Al As Al As Al As Al As Al As Al As Al As Al As Al As Al As Al As Al As Al As Al As Al As Al As Al As Al As", "substrate_atoms": 84, "positions_from_the_learned_potential_A": [[5.57, 0.75, 6.65], [2.64, 2.34, 7.28], [1.6, 1.05, 6.79], [4.28, 1.63, 7.12], [2.19, 3.83, 6.93], [0.08, 6.88, 7.14], [2.95, 6.31, 7.5], [1.68, 7.31, 7.75], [4.45, 6.42, 8.26], [4.41, 1.58, 8.94], [2.66, 4.72, 8.24], [4.35, 4.86, 8.94], [2.89, 2.3, 9.09], [1.59, 7.73, 9.42], [4.46, 7.7, 9.44], [0.17, 2.43, 9.43], [1.47, 4.97, 9.56], [5.58, 4.11, 9.87], [1.6, 1.61, 9.95], [1.62, 6.41, 10.51], [4.44, 7.4, 11.11], [0.22, 6.51, 11.53], [3.02, 6.5, 11.51], [5.3, 3.87, 11.6], [1.53, 1.69, 11.68], [4.34, 1.16, 11.98], [5.61, 2.3, 12.25], [5.61, 5.22, 12.64], [2.81, 1.35, 12.8], [2.81, 6.17, 13.19], [1.53, 5.03, 13.46], [4.34, 5.56, 13.76], [2.49, 7.74, 13.84], [0.22, 2.66, 13.94], [3.02, 2.63, 13.96], [1.64, 3.56, 14.37], [4.45, 2.56, 14.95], [4.45, 5.5, 15.49], [2.81, 0.22, 15.52], [4.34, 1.03, 15.77], [3.02, 6.32, 16.05], [1.64, 3.87, 16.07], [4.45, 3.87, 16.07], [0.22, 6.32, 16.09], [1.53, 1.03, 16.38], [5.61, 0.22, 16.62], [1.64, 5.5, 16.65], [1.64, 2.56, 17.19], [4.45, 3.56, 17.77], [0.22, 2.63, 18.18], [3.02, 2.66, 18.21], [5.3, 0.0, 18.31], [1.53, 5.56, 18.38], [4.34, 5.03, 18.69], [5.61, 6.17, 18.96], [5.61, 1.35, 19.34], [2.81, 5.22, 19.51], [2.81, 2.3, 19.89], [1.53, 1.16, 20.16], [4.36, 1.72, 20.49], [2.48, 3.88, 20.56], [0.22, 6.51, 20.64], [3.03, 6.5, 20.65], [1.64, 7.41, 21.05], [4.45, 6.43, 21.65], [4.4, 1.62, 22.21], [2.79, 4.11, 22.24], [4.31, 4.93, 22.53], [2.98, 2.45, 22.73], [1.61, 7.72, 22.73], [4.46, 7.74, 22.77], [0.08, 2.45, 23.07], [1.54, 4.89, 23.16], [5.57, 4.25, 23.52], [1.63, 1.58, 23.28], [1.62, 6.44, 23.94], [4.46, 7.34, 24.47], [0.19, 6.4, 24.89], [2.92, 6.83, 24.97], [5.23, 3.86, 25.17], [1.47, 1.55, 24.98], [4.31, 1.08, 25.39], [5.49, 2.21, 25.04], [2.65, 0.63, 25.85], [0.94, 6.0, 43.03], [2.12, 0.19, 43.75], [3.28, 0.19, 41.59], [4.73, 6.0, 41.45], [0.51, 6.0, 39.43], [1.96, 0.19, 39.48], [3.29, 0.19, 37.44], [4.74, 6.0, 37.44], [0.49, 6.0, 35.41], [1.93, 0.19, 35.41], [3.29, 0.19, 33.39], [4.74, 6.0, 33.38], [0.43, 6.0, 31.24], [1.95, 0.16, 31.38], [3.44, 0.13, 29.41], [4.85, 5.96, 29.04], [0.22, 5.19, 26.39], [1.68, 0.05, 27.79], [0.94, 2.13, 43.03], [2.12, 4.06, 43.75], [3.28, 4.06, 41.59], [4.73, 2.12, 41.45], [0.51, 2.13, 39.43], [1.96, 4.07, 39.48], [3.29, 4.06, 37.44], [4.74, 2.13, 37.44], [0.49, 2.13, 35.41], [1.93, 4.06, 35.41], [3.29, 4.06, 33.39], [4.74, 2.13, 33.38], [0.52, 2.12, 31.41], [1.9, 4.1, 31.39], [3.22, 4.24, 29.34], [4.64, 2.24, 29.49], [0.99, 2.29, 28.14], [2.21, 4.04, 27.15]], "relaxed_positions_A": [[5.57, 0.75, 6.65], [2.64, 2.34, 7.28], [1.6, 1.05, 6.79], [4.28, 1.63, 7.12], [2.19, 3.83, 6.93], [0.08, 6.88, 7.14], [2.95, 6.31, 7.5], [1.68, 7.31, 7.75], [4.45, 6.42, 8.26], [4.41, 1.58, 8.94], [2.66, 4.72, 8.24], [4.35, 4.86, 8.94], [2.89, 2.3, 9.09], [1.59, 7.73, 9.42], [4.46, 7.7, 9.44], [0.17, 2.43, 9.43], [1.47, 4.97, 9.56], [5.58, 4.11, 9.87], [1.6, 1.61, 9.95], [1.62, 6.41, 10.51], [4.44, 7.4, 11.11], [0.22, 6.51, 11.53], [3.02, 6.5, 11.51], [5.3, 3.87, 11.6], [1.53, 1.69, 11.68], [4.34, 1.16, 11.98], [5.61, 2.3, 12.25], [5.61, 5.22, 12.64], [2.81, 1.35, 12.8], [2.81, 6.17, 13.19], [1.53, 5.03, 13.46], [4.34, 5.56, 13.76], [2.49, 7.74, 13.84], [0.22, 2.66, 13.94], [3.02, 2.63, 13.96], [1.64, 3.56, 14.37], [4.45, 2.56, 14.95], [4.45, 5.5, 15.49], [2.81, 0.22, 15.52], [4.34, 1.03, 15.77], [3.02, 6.32, 16.05], [1.64, 3.87, 16.07], [4.45, 3.87, 16.07], [0.22, 6.32, 16.09], [1.53, 1.03, 16.38], [5.61, 0.22, 16.62], [1.64, 5.5, 16.65], [1.64, 2.56, 17.19], [4.45, 3.56, 17.77], [0.22, 2.63, 18.18], [3.02, 2.66, 18.21], [5.3, 0.0, 18.31], [1.53, 5.56, 18.38], [4.34, 5.03, 18.69], [5.61, 6.17, 18.96], [5.61, 1.35, 19.34], [2.81, 5.22, 19.51], [2.81, 2.3, 19.89], [1.53, 1.16, 20.16], [4.36, 1.72, 20.49], [2.49, 3.88, 20.55], [0.21, 6.51, 20.64], [3.03, 6.5, 20.65], [1.63, 7.41, 21.06], [4.44, 6.44, 21.66], [4.41, 1.63, 22.22], [2.78, 4.12, 22.25], [4.31, 4.93, 22.53], [2.97, 2.45, 22.72], [1.61, 7.72, 22.72], [4.46, 7.75, 22.77], [0.08, 2.46, 23.07], [1.54, 4.91, 23.15], [5.57, 4.27, 23.54], [1.63, 1.59, 23.29], [1.62, 6.46, 23.96], [4.47, 7.34, 24.48], [0.18, 6.38, 24.89], [2.92, 6.84, 24.97], [5.24, 3.87, 25.19], [1.47, 1.54, 24.98], [4.31, 1.08, 25.41], [5.5, 2.22, 25.07], [2.66, 0.64, 25.88], [0.92, 5.97, 43.07], [2.11, 0.16, 43.78], [3.27, 0.16, 41.62], [4.72, 5.97, 41.49], [0.5, 5.97, 39.47], [1.95, 0.16, 39.52], [3.28, 0.16, 37.47], [4.72, 5.97, 37.47], [0.48, 5.97, 35.45], [1.92, 0.16, 35.45], [3.28, 0.16, 33.42], [4.72, 5.97, 33.42], [0.42, 5.96, 31.28], [1.93, 0.12, 31.41], [3.41, 0.06, 29.43], [4.86, 5.91, 29.04], [0.21, 5.2, 26.44], [1.66, -0.01, 27.79], [0.92, 2.1, 43.07], [2.11, 4.03, 43.78], [3.27, 4.03, 41.62], [4.72, 2.09, 41.49], [0.5, 2.1, 39.47], [1.95, 4.03, 39.52], [3.28, 4.03, 37.47], [4.72, 2.1, 37.47], [0.48, 2.1, 35.45], [1.92, 4.03, 35.45], [3.28, 4.03, 33.42], [4.72, 2.1, 33.42], [0.49, 2.09, 31.44], [1.9, 4.06, 31.42], [3.2, 4.2, 29.37], [4.6, 2.19, 29.5], [0.96, 2.24, 28.18], [2.18, 3.98, 27.16]], "largest_force_eV_per_A": 0.034}, "notes_on_the_results": {"warnings": ["The slab of Si₃N₄ carries a field, by which its levels are put 0.14 eV lower at the interface than in its middle. The values are less sure for that.", "Alone, the slab of Si₃N₄ has states deep in its gap, as a face that isn't fully reconstructed does. Its bare levels, the dipole and the work may therefore be far from a real surface's, and so may the line-up where the crystals hardly bond.", "The joined cell has rearranged, moving an atom of Al in AlAs by 1.2 Å, and another search could end elsewhere."]}, "run_times": ["structure search with the learned potential PET-MAD and D3 (120 atoms): 399 s on 16 vCPUs (AMD EPYC).", "r²SCAN+rVV10 potentials and edges of a bulk crystal in our DFT code, 2 runs (2 to 28 atoms): 4 to 8 s each on 16 vCPUs (AMD EPYC).", "HSE06 band edges of a bulk crystal in our DFT code, 2 runs (2 to 28 atoms): 6 to 12 s each on 16 vCPUs (AMD EPYC).", "r²SCAN+rVV10 relaxation of a slab in our DFT code, 5 runs (36 to 120 atoms): 45 to 171 s each on 16 vCPUs (AMD EPYC).", "r²SCAN+rVV10 single point of a slab in our DFT code, 5 runs (36 to 120 atoms): 30 to 105 s each on 16 vCPUs (AMD EPYC, Intel Xeon)."]}